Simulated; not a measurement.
{"material": "amorphous Si₇₀Ta₃₀ oxide", "family": "silicate, aluminate and oxynitride glasses", "design": {"Al": 0, "Mg": 0, "Sr": 0, "La": 0, "Y": 0, "Sc": 0, "Ta": 30, "Ti": 0, "nitrogen": 0}, "nominal_atomic_percent": {"Si": 22.22, "Ta": 9.52, "O": 68.25}, "method": "One small cell of this glass, which a learned potential quenched from the melt. r²SCAN in the DFT code relaxed the atoms without spin, in a cell whose volume the potential had set, and HSE06 was run on the result. A gap lies between a cell's highest filled and lowest empty levels at Γ, so tail and defect states count. The formation energy is from the elements' crystals and O₂ and N₂ molecules, with no correction. The quench is many orders of magnitude faster than any real melt's, and the glass has no hydrogen or pores, so a deposited film may be denser or lighter. This composition may crystallise or unmix when it is really melted.", "check_against_measurements": "None of these values has been checked against measurements.", "atoms_in_the_cell": {"O": 56, "Si": 18, "Ta": 8}, "shows_crystalline_order": false, "formation_energy_ev_per_atom": -2.944, "r2scan_gap_ev": 4.369, "hse06_gap_ev": 5.501, "relaxation": {"converged": true, "steps": 9, "energy_change_ev": -0.235, "largest_force_left_ev_per_angstrom": 0.061}, "structure_from_the_learned_potential": {"cubic_cell_side_angstrom": 10.883, "positions_angstrom": {"O": [[5.52, 1.097, 0.951], [3.429, 8.284, 0.528], [8.551, 4.524, 10.294], [4.89, 0.577, 3.467], [3.608, 4.009, 1.804], [3.95, 9.006, 3.004], [0.065, 6.76, 9.818], [5.846, 5.476, 4.065], [1.324, 0.515, 0.043], [0.541, 9.429, 1.625], [2.291, 6.25, 5.995], [2.735, 2.641, 10.578], [1.813, 5.078, 0.184], [4.216, 7.306, 9.113], [2.001, 1.278, 7.966], [2.637, 8.935, 5.429], [8.343, 6.146, 3.666], [0.954, 2.77, 4.473], [4.498, 6.511, 2.101], [6.857, 7.901, 4.961], [9.953, 1.885, 2.938], [2.708, 0.762, 5.207], [10.3, 4.496, 3.169], [2.01, 7.387, 2.553], [10.723, 6.42, 4.941], [4.209, 5.12, 7.552], [6.718, 9.047, 7.526], [3.208, 9.894, 9.425], [7.495, 0.798, 2.619], [5.209, 9.832, 5.639], [8.873, 7.102, 7.79], [8.427, 8.388, 10.032], [5.65, 9.134, 10.174], [9.284, 2.213, 8.974], [1.873, 5.591, 8.43], [6.376, 3.011, 10.234], [6.538, 6.03, 8.446], [7.678, 1.33, 6.604], [8.804, 4.49, 7.8], [1.165, 3.068, 1.829], [4.602, 1.243, 9.374], [5.022, 7.358, 6.656], [9.034, 10.063, 8.147], [6.649, 4.865, 1.161], [0.433, 8.798, 4.144], [7.448, 5.618, 6.058], [10.354, 7.062, 2.386], [10.675, 1.285, 6.47], [8.313, 2.668, 1.09], [10.807, 9.542, 9.972], [5.847, 2.939, 2.879], [0.381, 8.291, 7.291], [7.103, 0.52, 9.732], [9.605, 0.298, 0.895], [0.067, 4.109, 9.41], [2.256, 3.631, 6.638]], "Si": [[0.166, 3.073, 3.099], [5.986, 8.54, 6.175], [2.645, 5.127, 7.113], [7.917, 5.828, 7.567], [0.103, 10.415, 0.431], [7.106, 6.306, 4.661], [0.595, 8.199, 2.64], [5.021, 6.444, 7.996], [3.506, 7.768, 2.043], [4.087, 8.663, 10.005], [7.461, 3.764, 0.295], [5.883, 1.471, 10.3], [2.317, 3.672, 0.864], [9.41, 3.819, 9.121], [9.945, 6.014, 3.572], [0.976, 5.41, 9.731], [8.846, 1.361, 1.887], [5.938, 1.349, 2.518]], "Ta": [[1.131, 7.759, 5.656], [9.115, 0.984, 7.519], [2.71, 0.923, 9.623], [5.255, 4.745, 2.413], [10.086, 8.163, 8.885], [1.56, 1.955, 6.089], [7.243, 9.562, 9.246], [3.813, 10.198, 4.484]]}}, "structure_relaxed_by_dft": {"cubic_cell_side_angstrom": 10.883, "positions_angstrom": {"O": [[5.614, 0.96, 0.947], [3.598, 8.397, 0.568], [8.55, 4.488, 10.345], [4.886, 0.518, 3.446], [3.553, 4.008, 1.771], [3.905, 8.934, 3.117], [0.113, 6.819, 9.844], [5.855, 5.374, 4.061], [1.282, 0.536, 0.005], [0.552, 9.534, 1.715], [2.306, 6.251, 5.979], [2.704, 2.642, 10.535], [1.729, 5.04, 0.156], [4.099, 7.286, 9.105], [1.996, 1.301, 7.965], [2.695, 8.953, 5.549], [8.358, 6.043, 3.7], [1.056, 2.778, 4.432], [4.472, 6.484, 2.126], [6.751, 7.858, 4.793], [9.921, 1.982, 3.039], [2.754, 0.772, 5.241], [10.456, 4.595, 3.194], [1.985, 7.389, 2.392], [10.692, 6.517, 5.022], [4.223, 5.141, 7.525], [6.92, 8.944, 7.337], [3.076, 9.868, 9.409], [7.517, 0.791, 2.729], [5.277, 9.87, 5.636], [8.973, 6.956, 7.908], [8.368, 8.415, 9.974], [5.598, 9.176, 9.88], [9.336, 2.194, 8.972], [1.888, 5.632, 8.426], [6.382, 2.941, 10.247], [6.492, 6.13, 8.487], [7.799, 1.235, 6.635], [8.572, 4.387, 7.82], [1.122, 3.021, 1.78], [4.596, 1.156, 9.43], [4.992, 7.418, 6.662], [9.104, 10.025, 8.127], [6.576, 4.868, 1.126], [0.605, 8.8, 4.171], [7.391, 5.739, 6.105], [10.315, 7.163, 2.475], [10.734, 1.304, 6.385], [8.243, 2.682, 1.193], [10.728, 9.508, 10.107], [5.787, 2.885, 2.774], [0.388, 8.34, 7.328], [7.156, 0.49, 9.673], [9.611, 0.384, 0.981], [10.873, 4.202, 9.258], [2.256, 3.645, 6.658]], "Si": [[0.196, 3.117, 3.103], [6.016, 8.506, 6.082], [2.657, 5.142, 7.111], [7.86, 5.826, 7.622], [0.076, 10.471, 0.497], [7.08, 6.261, 4.636], [0.622, 8.242, 2.65], [4.979, 6.49, 7.992], [3.519, 7.768, 2.042], [4.04, 8.684, 9.941], [7.422, 3.739, 0.315], [5.925, 1.385, 10.297], [2.276, 3.655, 0.833], [9.336, 3.804, 9.107], [9.971, 6.069, 3.634], [0.941, 5.428, 9.691], [8.835, 1.408, 1.992], [5.954, 1.285, 2.517]], "Ta": [[1.172, 7.778, 5.718], [9.241, 0.951, 7.529], [2.691, 0.916, 9.614], [5.215, 4.704, 2.4], [10.093, 8.19, 8.902], [1.596, 1.971, 6.066], [7.252, 9.554, 9.089], [3.83, 10.178, 4.537]]}}, "run_times": ["a learned potential's quench at 7 K/ps in LAMMPS, 4 melts to a run, 4 runs (400 atoms): 3,564 to 3,685 s each on 4 vCPUs (AMD EPYC).", "a learned potential's quench of 6 small cells in LAMMPS (82 atoms): 172 s on 4 vCPUs (AMD EPYC).", "r²SCAN relaxation, 6 runs (82 atoms): 32 to 66 s each on 16 vCPUs (AMD EPYC, Intel Xeon).", "r²SCAN single point, 6 runs (82 atoms): 5 to 8 s each on 16 vCPUs (AMD EPYC).", "HSE06 single point, 6 runs (82 atoms): 13 to 18 s each on 16 vCPUs (AMD EPYC)."]}